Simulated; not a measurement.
{"material": "P4/mmm Sr₂Nb₅O₉(001) on Cmc2₁ Si₂N₂O(010)", "family": "metals on semiconductors and insulators", "design": {"substrate": "Si2N2O", "film": "Sr2Nb5O9", "fit": 1}, "method": "One abrupt interface between two stoichiometric slabs in vacuum, at 0 K, with the film strained to the substrate. Indices are on the axes of each space group's standard setting. Each crystal was relaxed beforehand in r²SCAN+rVV10 in VASP. The learned potential PET-MAD ranked its faces and endings, and with D3 chose the arrangement, and but for magnetic metals and some other magnets set the film's thinning and inner displacements and each slab's far face, which DFT holds as they are. r²SCAN+rVV10 in our DFT code (PAW, 480 eV, dipole correction) relaxed up to 6 Å on each side of the interface, and the same atoms of each slab alone, for up to three pairs of endings. The values are those of the pair with the highest work of separation less the cost of its two cuts, which is the potential's less what the bare slabs gain in DFT. Band edges are those of the unstrained bulk crystals in HSE06, plus any spin–orbit shift from r²SCAN in VASP, lined up by the atoms' potentials in each slab's middle, and followed to the interface along any field there.", "check_against_measurements": {"summary": "The barriers were compared with published measurements on 249 pairs, whatever face was measured and with a pair's two barriers related by its measured gap, and were 0.45 eV off for electrons and 0.53 for holes (root mean square), with the largest misses on wide gaps. Their differences between two substrates under one metal beat predicting none, though for electrons only narrowly without the gaps of over 5 eV, but those between two metals on one substrate didn't: they were 0.44 eV off against 0.38, though 70% of those measured at 0.2 eV or more had the right sign. The works were compared with those of 62 pairs, mostly from liquid drops on ceramics or glass and then raised by 28% (the median by which the solid metals' calculated surface energies exceed their liquids' measured surface tensions), and were 0.76 J/m² too high on average, most of all on nitrides, SiC and diamond, and their differences were worse than predicting none (1.04 against 0.54 J/m²). The dipole is unchecked. Where two metals' barriers were calculated to differ by 0.65 eV or more, the measured difference was typically a third of that, so a ranking of metals is the calculation's, and may not hold in real contacts. The 25 electron barriers that were calculated at 0.6 eV or less, with 1.5 eV or more for holes, were 0.5 eV too low on average. About a fifth of the library was added after this comparison: most of its magnets, ordered alloys and semimetals, every crystal of over 24 atoms, and those with Pr, Nd or a noble gas. Eleven electron barriers with those metals, seven of them Cr's, were then 0.77 eV off, or 0.43 without Cr on BN, which was 2.2 eV too low. Three more were stopped unfinished.", "properties": {"electron barrier": {"bar": "missed, with an error in a change of substrate of 0.63 eV, against a bar of 0.40 and 1.31 for predicting no change", "least_change_taken_as_resolved": "0.65 eV"}, "hole barrier": {"bar": "missed, with an error in a change of substrate of 0.80 eV, against a bar of 0.40 and 1.71 for predicting no change", "least_change_taken_as_resolved": "0.8 eV"}}, "failed": {"a barrier's change between two metals on one substrate": "an error of 0.44 eV, against a bar of 0.40 and 0.38 for predicting no change", "work of separation": "an error in a change of 1.04 J/m², against a bar of 0.45 and 0.54 for predicting no change"}}, "known_limit": "Against measurements of liquid metals on crystals with a gap, this method's works of separation did worse than predicting no change. They are those of ideal, clean faces, and can be many times the measured ones, above all on diamond, SiC and nitrides.", "warnings": ["Nothing tests how far the two crystals would react in time, or whether this interface could be grown. Other faces, endings or oxygen contents can give very different values."], "caution": "Some of these results are doubtful; see the notes after them.", "substrate": {"formula": "Si2N2O", "space_group": "Cmc2_1", "lattice_lengths_A": [8.874, 5.489, 4.849], "face": "(010)", "cells_in_the_ending": 1, "outer_planes_before_relaxing": "Si₂N₂, O at 0.5 Å, O at 0.9 Å, Si₂N₂ at 1.3 Å", "on_the_relaxed_bare_face": "each element's outermost atom lies at a depth of 0.0 Å for N, 0.0 Å for O and 0.4 Å for Si", "hse06_gap_eV": 6.65, "r2scan_rvv10_gap_without_spin_orbit_coupling_eV": 5.54, "spin_orbit_coupling_included": false, "bare_ionisation_energy_eV": 7.92, "bare_electron_affinity_eV": 1.27}, "film": {"formula": "Sr2Nb5O9", "space_group": "P4/mmm", "lattice_lengths_A": [4.14, 4.14, 12.001], "face": "(001)", "cells_in_the_ending": 1, "outer_planes_before_relaxing": "SrO, NbO₂ at 2.0 Å", "on_the_relaxed_bare_face": "each element's outermost atom lies at a depth of 0.0 Å for O, 0.2 Å for Sr and 1.9 Å for Nb", "note": "The lattice lengths are the unstrained crystal's, and the bare levels the strained film's.", "bare_work_function_eV": 1.76}, "fit": "5 cells of Sr₂Nb₅O₉(001) on 2 of Si₂N₂O(010), with [2-10] along [100], in 86.1 Å² and 220 atoms; the film is strained by +4.8% and −4.1% in the plane and +0.1% along its normal", "values": {"electron_barrier_eV": 2.56, "hole_barrier_eV": 4.09, "work_of_separation_J_per_m2": 2.18, "shortest_distance_across_A": 1.64, "interface_dipole_eV": -2.06}, "standard_errors": {}, "definitions": {"electron_barrier_eV": "The substrate's conduction edge less the Fermi level.", "hole_barrier_eV": "The Fermi level less the substrate's valence edge.", "work_of_separation_J_per_m2": "The energy to part the interface into two relaxed slabs, with the film still strained.", "shortest_distance_across_A": "The shortest distance between an atom of the substrate and one of the film.", "interface_dipole_eV": "How far joining raises the film's levels against the substrate's, from where a common vacuum level puts them."}, "search": ["the learned potential PET-MAD, with D3's dispersion, relaxed 32 placings of 4 pairs of endings, and has a work of separation of 2.32 J/m² for this one", "Si₂N₂O ends, before relaxing and in one cell of its face, in Si₂N₂, O at 0.5 Å, O at 0.9 Å, Si₂N₂ at 1.3 Å", "Sr₂Nb₅O₉ ends, before relaxing and in one cell of its face, in SrO, NbO₂ at 2.0 Å"], "other_endings": ["in the same DFT with Sr₂Nb₅O₉ ending in NbO₂, Nb₂O at 2.1 Å, which ranks 0.70 J/m² behind: electron barrier 4.10 eV, hole barrier 2.55 eV, dipole −2.39 eV and work of separation 1.47 J/m², with a bare work function of 2.98 eV for Sr₂Nb₅O₉ and O–Si nearest across (its joined cell's furthest atom, of Nb, moved 0.71 Å)", "in the same DFT with Si₂N₂O ending in O, Si₂N₂ at 0.4 Å, Si₂N₂ at 1.9 Å, O at 2.3 Å, which ranks 0.73 J/m² behind: electron barrier 3.52 eV, hole barrier 3.13 eV, dipole −2.52 eV and work of separation 1.66 J/m², with a bare ionisation energy of 7.41 eV for Si₂N₂O and O–Si nearest across (its joined cell's furthest atom, of O, moved 1.10 Å; less sure, for the start of a reaction or of mixing)"], "bonding": "shortest distance across 1.64 Å (O–Si, the film's atom first); contacts within 1.17 times their covalent radii and 0.7 Å of both atoms' shortest: O–Si 3.5 per nm² at 1.64–1.67 Å, Sr–N 9.3 per nm² at 2.38–3.09 Å, Sr–O 2.3 per nm² at 2.61–2.63 Å, Sr–Si 2.3 per nm² at 3.39–3.41 Å", "structure": {"cell_A": [[0.0, 8.874, 0.0], [-9.698, 0.0, 0.0], [0.0, 0.0, 43.2]], "symbols": "N N Si Si O O Si Si N N N N Si Si O O Si Si N N N N Si Si O O Si Si N N N N Si Si O O Si Si N N N N Si Si O O Si Si N N N N Si Si O O Si Si N N N N Si Si O O Si Si N N N N Si Si O O Si Si N N N N Si Si O O Si Si N N N N Si Si O O Si Si N N N N Si Si O O Si Si N N N N Si Si O O Si Si N N N N Si Si O O Si Si N N N N Si Si O O Si Si N N O O Nb Nb Nb O Nb O O Sr O Nb O O O Sr O O Nb Nb Nb O Nb O O Sr O Nb O O O Sr O O Nb Nb Nb O Nb O O Sr O Nb O O O Sr O O Nb Nb Nb O Nb O O Sr O Nb O O O Sr O O Nb Nb Nb O Nb O O Sr O Nb O O O Sr", "substrate_atoms": 140, "positions_from_the_learned_potential_A": [[-1.7, 6.3, 6.82], [-1.7, 2.57, 6.82], [-0.2, 5.89, 7.18], [-0.2, 2.98, 7.18], [-4.43, 4.44, 6.81], [-2.32, 0.0, 7.71], [-2.41, 7.27, 7.98], [-2.41, 1.61, 7.98], [-4.08, 6.82, 8.2], [-4.08, 2.06, 8.2], [-1.68, 1.9, 9.57], [-1.68, 6.98, 9.57], [-0.0, 1.57, 9.7], [-0.0, 7.3, 9.69], [-4.54, 8.87, 9.94], [-2.18, 4.44, 10.44], [-2.42, 2.86, 10.78], [-2.42, 6.02, 10.78], [-4.1, 2.5, 10.94], [-4.1, 6.38, 10.94], [-1.68, 6.37, 12.3], [-1.68, 2.51, 12.3], [-0.0, 6.0, 12.45], [-0.0, 2.87, 12.45], [-4.59, 4.44, 12.79], [-2.17, 0.0, 13.19], [-2.43, 7.31, 13.53], [-2.43, 1.57, 13.53], [-4.1, 6.94, 13.68], [-4.1, 1.93, 13.68], [-1.68, 1.93, 15.04], [-1.68, 6.94, 15.04], [-0.0, 1.57, 15.19], [-0.0, 7.31, 15.19], [-4.59, 0.0, 15.53], [-2.17, 4.44, 15.94], [-2.43, 2.87, 16.28], [-2.43, 6.0, 16.28], [-4.1, 2.51, 16.42], [-4.1, 6.37, 16.42], [-1.68, 6.37, 17.79], [-1.68, 2.51, 17.79], [-0.0, 6.0, 17.94], [-0.0, 2.87, 17.94], [-4.59, 4.44, 18.28], [-2.17, 0.0, 18.68], [-2.43, 7.31, 19.02], [-2.43, 1.57, 19.02], [-4.1, 6.94, 19.17], [-4.1, 1.93, 19.17], [-1.67, 1.93, 20.58], [-1.68, 6.91, 20.54], [-0.01, 1.51, 20.66], [-0.01, 7.26, 20.67], [-4.59, 8.86, 21.03], [-2.15, 4.4, 21.54], [-2.46, 2.83, 21.84], [-2.43, 5.99, 21.79], [-4.12, 2.47, 21.89], [-4.12, 6.32, 21.89], [-1.65, 6.38, 23.29], [-1.81, 2.47, 23.45], [-9.67, 6.05, 23.44], [-0.12, 2.85, 23.61], [-4.63, 4.35, 23.69], [-2.26, 8.82, 24.55], [-2.42, 7.17, 24.59], [-2.73, 1.52, 24.68], [-4.01, 6.69, 24.66], [-4.37, 1.88, 24.69], [-6.55, 6.3, 6.82], [-6.55, 2.57, 6.82], [-5.05, 5.89, 7.18], [-5.05, 2.98, 7.18], [-9.28, 4.44, 6.81], [-7.17, 0.0, 7.71], [-7.26, 7.27, 7.98], [-7.26, 1.61, 7.98], [-8.93, 6.82, 8.2], [-8.93, 2.06, 8.2], [-6.53, 1.9, 9.57], [-6.53, 6.98, 9.57], [-4.85, 1.57, 9.7], [-4.85, 7.3, 9.69], [-9.39, 8.87, 9.94], [-7.03, 4.44, 10.44], [-7.27, 2.86, 10.78], [-7.27, 6.02, 10.78], [-8.95, 2.5, 10.94], [-8.95, 6.38, 10.94], [-6.52, 6.37, 12.3], [-6.52, 2.51, 12.3], [-4.85, 6.0, 12.45], [-4.85, 2.87, 12.45], [-9.44, 4.44, 12.79], [-7.02, 0.0, 13.19], [-7.27, 7.31, 13.53], [-7.27, 1.57, 13.53], [-8.95, 6.94, 13.68], [-8.95, 1.93, 13.68], [-6.52, 1.93, 15.04], [-6.52, 6.94, 15.04], [-4.85, 1.57, 15.19], [-4.85, 7.31, 15.19], [-9.44, 0.0, 15.53], [-7.02, 4.44, 15.94], [-7.27, 2.87, 16.28], [-7.27, 6.0, 16.28], [-8.95, 2.51, 16.42], [-8.95, 6.37, 16.42], [-6.52, 6.37, 17.79], [-6.52, 2.51, 17.79], [-4.85, 6.0, 17.94], [-4.85, 2.87, 17.94], [-9.44, 4.44, 18.28], [-7.02, 0.0, 18.68], [-7.27, 7.31, 19.02], [-7.27, 1.57, 19.02], [-8.95, 6.94, 19.17], [-8.95, 1.93, 19.17], [-6.52, 1.95, 20.51], [-6.53, 7.01, 20.55], [-4.85, 1.54, 20.66], [-4.84, 7.3, 20.67], [-9.46, 8.84, 21.03], [-7.05, 4.55, 21.26], [-7.24, 3.02, 21.62], [-7.27, 6.08, 21.78], [-8.86, 2.33, 22.02], [-8.95, 6.33, 21.89], [-6.53, 6.35, 23.34], [-6.62, 2.59, 23.17], [-4.85, 5.97, 23.42], [-4.93, 2.76, 23.39], [-9.52, 4.43, 23.79], [-7.27, 8.83, 23.24], [-7.4, 7.57, 24.3], [-7.87, 1.42, 23.37], [-8.96, 7.02, 24.6], [-8.95, 1.76, 24.56], [-6.26, 6.74, 36.39], [-7.24, 4.08, 36.35], [-5.28, 4.97, 36.26], [-6.25, 6.73, 34.3], [-7.24, 4.07, 34.32], [-8.2, 5.85, 34.19], [-5.29, 4.96, 32.27], [-6.26, 6.74, 32.12], [-7.23, 4.08, 32.13], [-8.17, 5.76, 30.39], [-5.15, 4.92, 30.22], [-5.37, 4.93, 28.29], [-6.35, 6.75, 28.36], [-7.2, 4.02, 28.57], [-5.67, 4.76, 26.43], [-8.14, 5.75, 26.59], [-2.39, 8.51, 36.39], [-3.36, 5.85, 36.35], [-1.4, 6.75, 36.26], [-2.38, 8.51, 34.3], [-3.36, 5.85, 34.32], [-4.32, 7.63, 34.19], [-1.41, 6.74, 32.27], [-2.38, 8.51, 32.12], [-3.35, 5.85, 32.13], [-4.21, 7.61, 30.43], [-1.58, 6.88, 30.1], [-1.56, 6.67, 28.18], [-2.49, 8.58, 28.05], [-3.46, 5.9, 28.17], [-1.75, 6.73, 26.07], [-4.61, 7.78, 26.67], [-4.32, 3.19, 36.39], [-5.3, 0.53, 36.35], [-3.34, 1.42, 36.26], [-4.32, 3.18, 34.3], [-5.3, 0.52, 34.32], [-6.26, 2.3, 34.19], [-3.35, 1.41, 32.27], [-4.32, 3.19, 32.12], [-5.29, 0.53, 32.13], [-6.23, 2.32, 30.35], [-3.48, 1.35, 30.12], [-3.08, 1.58, 28.25], [-4.17, 3.19, 28.13], [-5.66, 0.66, 28.06], [-2.21, 1.95, 26.18], [-6.64, 2.39, 26.23], [-0.45, 4.96, 36.39], [-1.42, 2.3, 36.35], [-9.16, 3.2, 36.26], [-0.44, 4.96, 34.3], [-1.42, 2.3, 34.32], [-2.38, 4.08, 34.19], [-9.17, 3.19, 32.27], [-0.44, 4.96, 32.12], [-1.41, 2.3, 32.13], [-2.39, 4.12, 30.38], [-9.07, 3.2, 30.25], [-9.24, 3.18, 28.29], [-0.6, 4.99, 28.35], [-1.35, 2.28, 28.66], [-8.88, 3.53, 26.54], [-3.23, 4.35, 25.85], [-8.2, 1.41, 36.39], [-9.18, 7.63, 36.35], [-7.22, 8.52, 36.26], [-8.19, 1.41, 34.3], [-9.18, 7.62, 34.32], [-0.44, 0.53, 34.19], [-7.23, 8.51, 32.27], [-8.2, 1.41, 32.12], [-9.17, 7.63, 32.13], [-0.4, 0.51, 30.41], [-7.39, 8.58, 30.15], [-7.33, 8.52, 28.29], [-8.36, 1.31, 28.05], [-9.22, 7.55, 28.11], [-6.91, 8.05, 25.81], [-0.28, 0.2, 26.19]], "relaxed_positions_A": [[-1.7, 6.3, 6.82], [-1.7, 2.57, 6.82], [-0.2, 5.89, 7.18], [-0.2, 2.98, 7.18], [-4.43, 4.44, 6.81], [-2.32, 0.0, 7.71], [-2.41, 7.27, 7.98], [-2.41, 1.61, 7.98], [-4.08, 6.82, 8.2], [-4.08, 2.06, 8.2], [-1.68, 1.9, 9.57], [-1.68, 6.98, 9.57], [-0.0, 1.57, 9.7], [-0.0, 7.3, 9.69], [-4.54, 8.87, 9.94], [-2.18, 4.44, 10.44], [-2.42, 2.86, 10.78], [-2.42, 6.02, 10.78], [-4.1, 2.5, 10.94], [-4.1, 6.38, 10.94], [-1.68, 6.37, 12.3], [-1.68, 2.51, 12.3], [-0.0, 6.0, 12.45], [-0.0, 2.87, 12.45], [-4.59, 4.44, 12.79], [-2.17, 0.0, 13.19], [-2.43, 7.31, 13.53], [-2.43, 1.57, 13.53], [-4.1, 6.94, 13.68], [-4.1, 1.93, 13.68], [-1.68, 1.93, 15.04], [-1.68, 6.94, 15.04], [-0.0, 1.57, 15.19], [-0.0, 7.31, 15.19], [-4.59, 0.0, 15.53], [-2.17, 4.44, 15.94], [-2.43, 2.87, 16.28], [-2.43, 6.0, 16.28], [-4.1, 2.51, 16.42], [-4.1, 6.37, 16.42], [-1.68, 6.37, 17.79], [-1.68, 2.51, 17.79], [-0.0, 6.0, 17.94], [-0.0, 2.87, 17.94], [-4.59, 4.44, 18.28], [-2.17, 0.0, 18.68], [-2.43, 7.31, 19.02], [-2.43, 1.57, 19.02], [-4.1, 6.94, 19.17], [-4.1, 1.93, 19.17], [-1.67, 1.93, 20.57], [-1.68, 6.91, 20.53], [-0.01, 1.52, 20.68], [-0.01, 7.26, 20.68], [-4.58, 8.87, 21.01], [-2.15, 4.4, 21.51], [-2.46, 2.84, 21.85], [-2.43, 5.99, 21.79], [-4.13, 2.48, 21.89], [-4.12, 6.32, 21.89], [-1.64, 6.39, 23.28], [-1.82, 2.47, 23.44], [-9.67, 6.06, 23.45], [-0.14, 2.85, 23.64], [-4.62, 4.36, 23.69], [-2.23, 8.82, 24.53], [-2.41, 7.17, 24.6], [-2.74, 1.52, 24.69], [-4.0, 6.7, 24.67], [-4.37, 1.88, 24.69], [-6.55, 6.3, 6.82], [-6.55, 2.57, 6.82], [-5.05, 5.89, 7.18], [-5.05, 2.98, 7.18], [-9.28, 4.44, 6.81], [-7.17, 0.0, 7.71], [-7.26, 7.27, 7.98], [-7.26, 1.61, 7.98], [-8.93, 6.82, 8.2], [-8.93, 2.06, 8.2], [-6.53, 1.9, 9.57], [-6.53, 6.98, 9.57], [-4.85, 1.57, 9.7], [-4.85, 7.3, 9.69], [-9.39, 8.87, 9.94], [-7.03, 4.44, 10.44], [-7.27, 2.86, 10.78], [-7.27, 6.02, 10.78], [-8.95, 2.5, 10.94], [-8.95, 6.38, 10.94], [-6.52, 6.37, 12.3], [-6.52, 2.51, 12.3], [-4.85, 6.0, 12.45], [-4.85, 2.87, 12.45], [-9.44, 4.44, 12.79], [-7.02, 0.0, 13.19], [-7.27, 7.31, 13.53], [-7.27, 1.57, 13.53], [-8.95, 6.94, 13.68], [-8.95, 1.93, 13.68], [-6.52, 1.93, 15.04], [-6.52, 6.94, 15.04], [-4.85, 1.57, 15.19], [-4.85, 7.31, 15.19], [-9.44, 0.0, 15.53], [-7.02, 4.44, 15.94], [-7.27, 2.87, 16.28], [-7.27, 6.0, 16.28], [-8.95, 2.51, 16.42], [-8.95, 6.37, 16.42], [-6.52, 6.37, 17.79], [-6.52, 2.51, 17.79], [-4.85, 6.0, 17.94], [-4.85, 2.87, 17.94], [-9.44, 4.44, 18.28], [-7.02, 0.0, 18.68], [-7.27, 7.31, 19.02], [-7.27, 1.57, 19.02], [-8.95, 6.94, 19.17], [-8.95, 1.93, 19.17], [-6.52, 1.96, 20.5], [-6.53, 7.0, 20.54], [-4.85, 1.55, 20.67], [-4.84, 7.3, 20.69], [-9.46, 8.84, 21.02], [-7.06, 4.54, 21.26], [-7.25, 3.01, 21.64], [-7.27, 6.08, 21.79], [-8.87, 2.34, 22.02], [-8.95, 6.33, 21.89], [-6.52, 6.36, 23.34], [-6.62, 2.59, 23.17], [-4.85, 5.98, 23.44], [-4.93, 2.77, 23.4], [-9.53, 4.43, 23.8], [-7.28, 8.83, 23.25], [-7.39, 7.57, 24.32], [-7.87, 1.42, 23.4], [-8.95, 7.01, 24.61], [-8.98, 1.73, 24.57], [-6.28, 6.71, 36.4], [-7.25, 4.05, 36.36], [-5.29, 4.94, 36.26], [-6.27, 6.7, 34.31], [-7.25, 4.04, 34.33], [-8.21, 5.82, 34.19], [-5.3, 4.93, 32.27], [-6.27, 6.71, 32.12], [-7.24, 4.05, 32.13], [-8.21, 5.74, 30.39], [-5.16, 4.91, 30.23], [-5.37, 4.9, 28.3], [-6.35, 6.73, 28.37], [-7.18, 3.99, 28.57], [-5.67, 4.8, 26.42], [-8.14, 5.72, 26.62], [-2.4, 8.48, 36.4], [-3.37, 5.82, 36.36], [-1.42, 6.72, 36.26], [-2.39, 8.48, 34.31], [-3.37, 5.82, 34.33], [-4.33, 7.6, 34.19], [-1.42, 6.71, 32.27], [-2.4, 8.48, 32.12], [-3.37, 5.82, 32.13], [-4.27, 7.58, 30.45], [-1.57, 6.79, 30.13], [-1.55, 6.68, 28.22], [-2.44, 8.55, 28.07], [-3.46, 5.87, 28.17], [-1.73, 6.72, 26.06], [-4.58, 7.73, 26.74], [-4.34, 3.16, 36.4], [-5.31, 0.5, 36.36], [-3.36, 1.39, 36.26], [-4.33, 3.15, 34.31], [-5.31, 0.49, 34.33], [-6.27, 2.27, 34.19], [-3.36, 1.38, 32.27], [-4.34, 3.16, 32.12], [-5.3, 0.5, 32.13], [-6.3, 2.29, 30.38], [-3.43, 1.35, 30.14], [-3.15, 1.54, 28.26], [-4.21, 3.2, 28.09], [-5.57, 0.63, 28.16], [-2.21, 1.94, 26.17], [-6.56, 2.38, 26.37], [-0.46, 4.93, 36.4], [-1.43, 2.27, 36.36], [-9.17, 3.17, 36.26], [-0.45, 4.93, 34.31], [-1.43, 2.27, 34.33], [-2.39, 4.05, 34.19], [-9.18, 3.16, 32.27], [-0.46, 4.93, 32.12], [-1.43, 2.27, 32.13], [-2.43, 4.08, 30.37], [-9.06, 3.13, 30.24], [-9.28, 3.16, 28.29], [-0.56, 4.94, 28.35], [-1.36, 2.25, 28.62], [-8.84, 3.48, 26.54], [-3.21, 4.36, 25.91], [-8.22, 1.38, 36.4], [-9.19, 7.6, 36.36], [-7.23, 8.49, 36.26], [-8.21, 1.38, 34.31], [-9.19, 7.59, 34.33], [-0.45, 0.5, 34.19], [-7.24, 8.48, 32.27], [-8.21, 1.38, 32.12], [-9.18, 7.6, 32.13], [-0.44, 0.5, 30.42], [-7.37, 8.56, 30.17], [-7.31, 8.49, 28.32], [-8.33, 1.29, 28.03], [-9.22, 7.53, 28.15], [-6.88, 8.06, 25.81], [-0.3, 0.21, 26.26]], "largest_force_eV_per_A": 0.045}, "notes_on_the_results": {"warnings": ["The joined cell has rearranged, moving an atom of Si in Si₂N₂O by 1.3 Å and an atom of O in Sr₂Nb₅O₉ by 1.3 Å, and another search could end elsewhere.", "The crystals have begun to react or mix, and the values include that. These atoms have lost at least half of their shortest bonds to their own crystal, and are bonded to the other: 1 O of Sr₂Nb₅O₉ (from Nb to Si)."]}, "run_times": ["structure search with the learned potential PET-MAD and D3 (220 atoms): 588 s on 16 vCPUs (Intel Xeon).", "r²SCAN+rVV10 potentials and edges of a bulk crystal in our DFT code (10 atoms): 12 s on 16 vCPUs (AMD EPYC).", "HSE06 band edges of a bulk crystal in our DFT code (10 atoms): 7 s on 16 vCPUs (AMD EPYC).", "r²SCAN+rVV10 relaxation of a slab in our DFT code, 4 runs (140 to 220 atoms): 108 to 885 s each on 16 vCPUs (AMD EPYC, Intel Xeon).", "r²SCAN+rVV10 single point of a slab in our DFT code, 4 runs (140 to 220 atoms): 158 to 683 s each on 16 vCPUs (Intel Xeon).", "r²SCAN+rVV10 relaxation of a slab in our DFT code, 4 runs (80 to 220 atoms): 329 to 4,171 s each on 16 vCPUs (Intel Xeon).", "r²SCAN+rVV10 single point of a slab in our DFT code, 3 runs (80 to 220 atoms): 217 to 1,901 s each on 16 vCPUs (Intel Xeon)."]}